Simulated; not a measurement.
{"material": "R-3c Ti₂O₃(01-12) on C2/c Ta₂O₅(100)", "family": "metals on semiconductors and insulators", "design": {"substrate": "Ta2O5", "film": "Ti2O3", "fit": 1}, "method": "One abrupt interface between two stoichiometric slabs in vacuum, at 0 K, with the film strained to the substrate. Indices are on the axes of each space group's standard setting. Each crystal was relaxed beforehand in r²SCAN+rVV10 in VASP. The learned potential PET-MAD ranked its faces and endings, and with D3 chose the arrangement, and but for magnetic metals and some other magnets set the film's thinning and inner displacements and each slab's far face, which DFT holds as they are. r²SCAN+rVV10 in our DFT code (PAW, 480 eV, dipole correction) relaxed up to 6 Å on each side of the interface, and the same atoms of each slab alone, for up to three pairs of endings. The values are those of the pair with the highest work of separation less the cost of its two cuts, which is the potential's less what the bare slabs gain in DFT. Band edges are those of the unstrained bulk crystals in HSE06, plus any spin–orbit shift from r²SCAN in VASP, lined up by the atoms' potentials in each slab's middle, and followed to the interface along any field there.", "check_against_measurements": {"summary": "The barriers were compared with published measurements on 249 pairs, whatever face was measured and with a pair's two barriers related by its measured gap, and were 0.45 eV off for electrons and 0.53 for holes (root mean square), with the largest misses on wide gaps. Their differences between two substrates under one metal beat predicting none, though for electrons only narrowly without the gaps of over 5 eV, but those between two metals on one substrate didn't: they were 0.44 eV off against 0.38, though 70% of those measured at 0.2 eV or more had the right sign. The works were compared with those of 62 pairs, mostly from liquid drops on ceramics or glass and then raised by 28% (the median by which the solid metals' calculated surface energies exceed their liquids' measured surface tensions), and were 0.76 J/m² too high on average, most of all on nitrides, SiC and diamond, and their differences were worse than predicting none (1.04 against 0.54 J/m²). The dipole is unchecked. Where two metals' barriers were calculated to differ by 0.65 eV or more, the measured difference was typically a third of that, so a ranking of metals is the calculation's, and may not hold in real contacts. The 25 electron barriers that were calculated at 0.6 eV or less, with 1.5 eV or more for holes, were 0.5 eV too low on average. About a fifth of the library was added after this comparison: most of its magnets, ordered alloys and semimetals, every crystal of over 24 atoms, and those with Pr, Nd or a noble gas. Eleven electron barriers with those metals, seven of them Cr's, were then 0.77 eV off, or 0.43 without Cr on BN, which was 2.2 eV too low. Three more were stopped unfinished.", "properties": {"electron barrier": {"bar": "missed, with an error in a change of substrate of 0.63 eV, against a bar of 0.40 and 1.31 for predicting no change", "least_change_taken_as_resolved": "0.65 eV"}, "hole barrier": {"bar": "missed, with an error in a change of substrate of 0.80 eV, against a bar of 0.40 and 1.71 for predicting no change", "least_change_taken_as_resolved": "0.8 eV"}}, "failed": {"a barrier's change between two metals on one substrate": "an error of 0.44 eV, against a bar of 0.40 and 0.38 for predicting no change", "work of separation": "an error in a change of 1.04 J/m², against a bar of 0.45 and 0.54 for predicting no change"}}, "known_limit": "Against measurements of liquid metals on crystals with a gap, this method's works of separation did worse than predicting no change. They are those of ideal, clean faces, and can be many times the measured ones, above all on diamond, SiC and nitrides. Our DFT code often warns that a k-mesh, which is shifted off Γ, lacks the crystal's symmetry. For 107 bulk crystals with that warning, the HSE06 gaps were within 0.1 eV of VASP's. Its effect on the slabs is untested.", "warnings": ["This is the B form of Ta₂O₅, which is made under pressure, and not the form of usual films.", "Nothing tests how far the two crystals would react in time, or whether this interface could be grown. Other faces, endings or oxygen contents can give very different values."], "substrate": {"formula": "Ta2O5", "space_group": "C2/c", "lattice_lengths_A": [12.798, 4.838, 5.511], "face": "(100)", "cells_in_the_ending": 1, "outer_planes_before_relaxing": "O₂, Ta₂ at 0.8 Å, O₂ at 1.2 Å, O₂ at 2.5 Å", "on_the_relaxed_bare_face": "each element's outermost atom lies at a depth of 0.0 Å for O and 0.8 Å for Ta", "hse06_gap_eV": 4.69, "r2scan_rvv10_gap_without_spin_orbit_coupling_eV": 3.68, "spin_orbit_coupling_included": true, "bare_ionisation_energy_eV": 8.86, "bare_electron_affinity_eV": 4.18}, "film": {"formula": "Ti2O3", "space_group": "R-3c", "lattice_lengths_A": [5.09, 5.09, 13.769], "face": "(01-12)", "cells_in_the_ending": 1, "outer_planes_before_relaxing": "O₂, Ti₂ at 0.5 Å, O₂ at 1.2 Å, Ti₂ at 1.9 Å", "on_the_relaxed_bare_face": "each element's outermost atom lies at a depth of 0.0 Å for O and 0.6 Å for Ti", "note": "The lattice lengths are the unstrained crystal's, and the bare levels the strained film's.", "bare_work_function_eV": 3.02}, "fit": "1 cell of Ti₂O₃(01-12) on 1 of Ta₂O₅(100), with [2-1-10] along [010], in 26.7 Å² and 82 atoms; the film is strained by +1.1% and −5.0% in the plane and +1.8% along its normal", "values": {"electron_barrier_eV": 0.35, "hole_barrier_eV": 4.33, "work_of_separation_J_per_m2": 2.75, "shortest_distance_across_A": 1.98, "interface_dipole_eV": -1.51}, "standard_errors": {}, "definitions": {"electron_barrier_eV": "The substrate's conduction edge less the Fermi level.", "hole_barrier_eV": "The Fermi level less the substrate's valence edge.", "work_of_separation_J_per_m2": "The energy to part the interface into two relaxed slabs, with the film still strained.", "shortest_distance_across_A": "The shortest distance between an atom of the substrate and one of the film.", "interface_dipole_eV": "How far joining raises the film's levels against the substrate's, from where a common vacuum level puts them."}, "search": ["the learned potential PET-MAD, with D3's dispersion, relaxed 32 placings, and has a work of separation of 2.92 J/m² for this one", "Ta₂O₅ ends, before relaxing and in one cell of its face, in O₂, Ta₂ at 0.8 Å, O₂ at 1.2 Å, O₂ at 2.5 Å", "Ti₂O₃ ends, before relaxing and in one cell of its face, in O₂, Ti₂ at 0.5 Å, O₂ at 1.2 Å, Ti₂ at 1.9 Å"], "other_endings": [], "bonding": "shortest distance across 1.98 Å (Ti–O, the film's atom first); contacts within 1.17 times their covalent radii and 0.7 Å of both atoms' shortest: Ti–O 7.5 per nm² at 1.98 Å, O–Ta 7.5 per nm² at 2.17 Å", "structure": {"cell_A": [[4.838, 0.0, 0.0], [0.0, 5.511, 0.0], [0.0, 0.0, 46.08]], "symbols": "O O Ta Ta O O O O O O Ta Ta O O O O Ta Ta O O O O O O Ta Ta O O O O Ta Ta O O O O O O Ta Ta O O O O Ti Ti O O Ti Ti O O O O Ti Ti O O Ti Ti O O O O Ti Ti O O Ti Ti O O O O Ti Ti O O Ti Ti O O", "substrate_atoms": 42, "positions_from_the_learned_potential_A": [[0.14, 5.14, 6.8], [4.69, 2.39, 6.8], [1.07, 3.65, 7.6], [3.75, 0.89, 7.6], [2.27, 2.12, 7.61], [2.56, 4.88, 7.61], [4.34, 0.99, 9.4], [0.49, 3.74, 9.4], [2.7, 2.86, 10.74], [2.14, 0.11, 10.74], [3.64, 1.34, 11.13], [1.2, 4.09, 11.13], [4.49, 5.05, 11.95], [0.35, 2.29, 11.95], [2.77, 1.22, 13.05], [2.07, 3.98, 13.05], [3.61, 4.94, 13.87], [1.23, 2.19, 13.87], [4.56, 3.41, 14.25], [0.27, 0.66, 14.25], [1.96, 2.55, 15.6], [2.88, 5.3, 15.6], [0.27, 4.44, 16.94], [4.56, 1.68, 16.94], [1.23, 2.91, 17.33], [3.61, 0.15, 17.33], [2.07, 1.12, 18.15], [2.77, 3.88, 18.15], [0.35, 2.8, 19.28], [4.49, 0.04, 19.27], [1.2, 0.98, 20.02], [3.63, 3.73, 20.02], [2.13, 4.97, 20.47], [2.71, 2.22, 20.47], [4.34, 4.13, 21.8], [0.49, 1.37, 21.8], [2.72, 0.5, 23.27], [2.12, 3.25, 23.27], [3.65, 4.4, 23.51], [1.19, 1.64, 23.51], [4.51, 2.67, 24.34], [0.33, 5.42, 24.34], [4.37, 4.39, 39.27], [0.48, 1.64, 39.28], [1.01, 3.36, 38.69], [3.83, 0.61, 38.7], [2.75, 2.2, 38.13], [2.09, 4.95, 38.14], [3.65, 3.8, 37.42], [1.19, 1.04, 37.43], [0.48, 2.85, 36.85], [4.36, 0.1, 36.85], [1.94, 0.94, 35.49], [2.9, 3.69, 35.49], [3.61, 0.01, 35.01], [1.23, 2.76, 35.01], [0.37, 4.42, 34.32], [4.47, 1.66, 34.31], [1.2, 0.59, 33.58], [3.64, 3.34, 33.58], [2.88, 5.17, 33.13], [1.96, 2.41, 33.13], [4.38, 3.32, 31.71], [0.47, 0.56, 31.72], [1.22, 2.38, 31.26], [3.62, 5.14, 31.27], [2.79, 1.29, 30.54], [2.05, 4.05, 30.54], [3.62, 2.96, 29.83], [1.22, 0.2, 29.83], [0.47, 2.03, 29.37], [4.38, 4.79, 29.37], [1.95, 0.15, 27.96], [2.89, 2.9, 27.95], [3.65, 4.74, 27.52], [1.19, 1.98, 27.52], [0.37, 3.65, 26.84], [4.47, 0.9, 26.84], [1.19, 5.28, 26.09], [3.64, 2.53, 26.09], [2.88, 4.35, 25.62], [1.97, 1.59, 25.63]], "relaxed_positions_A": [[0.14, 5.14, 6.8], [4.69, 2.39, 6.8], [1.07, 3.65, 7.6], [3.75, 0.89, 7.6], [2.27, 2.12, 7.61], [2.56, 4.88, 7.61], [4.34, 0.99, 9.4], [0.49, 3.74, 9.4], [2.7, 2.86, 10.74], [2.14, 0.11, 10.74], [3.64, 1.34, 11.13], [1.2, 4.09, 11.13], [4.49, 5.05, 11.95], [0.35, 2.29, 11.95], [2.77, 1.22, 13.05], [2.07, 3.98, 13.05], [3.61, 4.94, 13.87], [1.23, 2.19, 13.87], [4.56, 3.41, 14.25], [0.27, 0.66, 14.25], [1.96, 2.55, 15.6], [2.88, 5.3, 15.6], [0.27, 4.44, 16.94], [4.56, 1.68, 16.94], [1.23, 2.91, 17.33], [3.61, 0.15, 17.33], [2.07, 1.12, 18.15], [2.77, 3.88, 18.15], [0.35, 2.81, 19.25], [4.49, 0.05, 19.25], [1.19, 1.01, 20.07], [3.65, 3.77, 20.06], [2.14, 5.0, 20.45], [2.7, 2.24, 20.45], [4.35, 4.12, 21.8], [0.48, 1.37, 21.8], [2.72, 0.5, 23.23], [2.12, 3.25, 23.23], [3.65, 4.43, 23.54], [1.19, 1.67, 23.54], [4.49, 2.63, 24.32], [0.35, 5.39, 24.32], [4.37, 4.36, 39.3], [0.48, 1.6, 39.31], [1.01, 3.33, 38.72], [3.83, 0.58, 38.73], [2.75, 2.16, 38.16], [2.09, 4.92, 38.17], [3.65, 3.76, 37.45], [1.19, 1.01, 37.46], [0.48, 2.82, 36.88], [4.36, 0.06, 36.88], [1.94, 0.9, 35.52], [2.9, 3.66, 35.52], [3.61, -0.03, 35.04], [1.23, 2.73, 35.04], [0.37, 4.38, 34.35], [4.47, 1.63, 34.34], [1.2, 0.55, 33.61], [3.64, 3.31, 33.61], [2.88, 5.13, 33.16], [1.95, 2.38, 33.16], [4.38, 3.28, 31.74], [0.47, 0.52, 31.75], [1.22, 2.35, 31.29], [3.62, 5.1, 31.29], [2.78, 1.26, 30.56], [2.06, 4.02, 30.56], [3.62, 2.93, 29.83], [1.22, 0.18, 29.83], [0.47, 2.01, 29.39], [4.37, 4.77, 29.39], [1.96, 0.16, 27.97], [2.88, 2.91, 27.97], [3.64, 4.74, 27.52], [1.2, 1.99, 27.52], [0.37, 3.66, 26.82], [4.47, 0.91, 26.82], [1.22, 5.31, 26.09], [3.62, 2.56, 26.09], [2.9, 4.38, 25.58], [1.94, 1.62, 25.58]], "largest_force_eV_per_A": 0.037}, "run_times": ["structure search with the learned potential PET-MAD and D3 (82 atoms): 220 s on 16 vCPUs (AMD EPYC).", "r²SCAN+rVV10 potentials and edges of a bulk crystal in our DFT code (14 atoms): 9 s on 16 vCPUs (Intel Xeon).", "HSE06 band edges of a bulk crystal in our DFT code (14 atoms): 10 s on 16 vCPUs (AMD EPYC).", "r²SCAN+rVV10 relaxation of a slab in our DFT code, 3 runs (40 to 82 atoms): 39 to 333 s each on 16 vCPUs (AMD EPYC, Intel Xeon).", "r²SCAN+rVV10 single point of a slab in our DFT code, 3 runs (40 to 82 atoms): 46 to 158 s each on 16 vCPUs (AMD EPYC, Intel Xeon)."]}